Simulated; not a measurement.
{"series": "Adsorption of Si2Cl6 on α-Al₂O₃(0001)", "what_changes": "how the surface is ended", "about": "These values are gathered from the members' own records, and the series may have further members that aren't given here. A pair of members is compared in the methods that have both. The methods disagree on it if two put it in opposite orders, each by more than any stated margin, and it's otherwise too close to tell if one is within that margin. Signs are counted likewise. A percentage is null where the mean size is within the margin. Agreement between methods doesn't show that they're right.", "quantities": [{"quantity": "adsorption energy, in eV", "methods_and_checks": ["Plane-wave PAW DFT, with one adsorbate in a periodic slab's cell. A learned potential proposed the poses, r²SCAN+rVV10 relaxed the best, and the other functionals took its lowest structure, which they relaxed again on metals and left as it was elsewhere, so another form may be lower in them. Each value is for the lowest structure found in which the adsorbate stays whole, counted from the clean slab and the free adsorbate, and is negative for binding. A member that reacted in every start, or in effect in its lowest structure, is missing. Reactions weren't searched for and no barrier was calculated, so a member with no remark on a lower product may be only metastable too. Members can also differ in their cell, as each one's coverage shows, and unlike surfaces in their slab's thickness and in how fully they're ended."], "members": [{"member": "bare α-Al₂O₃(0001)", "note": "0.7 per nm²; Cl bonded to the surface's Al at 2.50 Å; the search also met a lower product of a reaction, at -3.24 eV in r²SCAN+rVV10; its class is unchecked against measurements", "r²SCAN+rVV10": -1.01, "rev-vdW-DF2": -0.85, "RPBE-D3": -0.86, "HSE06-D3": -1.29, "ωB97M-V": -1.07}, {"member": "fluorinated α-Al₂O₃(0001), with 15.3 bridging F per nm²", "note": "0.7 per nm²; no bond to the surface; its class is unchecked against measurements", "r²SCAN+rVV10": -0.41, "rev-vdW-DF2": -0.35, "RPBE-D3": -0.41, "HSE06-D3": -0.6, "ωB97M-V": -0.47}, {"member": "hydroxylated α-Al₂O₃(0001), with 15.3 bridging OH per nm²", "note": "0.7 per nm²; Si bonded to the surface's O at 1.61 Å, hydrogen-bonded, with 1 Si–Cl bond much stretched, with 1 Al–O and 1 O–H bonds of the slab opened; its class is unchecked against measurements; its own record has a doubt", "r²SCAN+rVV10": -0.93, "rev-vdW-DF2": -0.87, "RPBE-D3": -0.71, "HSE06-D3": -1.19, "ωB97M-V": -0.95}], "agreement": {"margin": 0.05, "all methods": {"on_each_member's_sign": {"agree": 3, "disagree": 0}, "on_each_pair's_order": {"agree": 2, "disagree": 0, "too_close_to_tell": 1}}, "rev-vdW-DF2 against r²SCAN+rVV10": {"on_each_member's_sign": {"agree": 3, "disagree": 0}, "on_each_pair's_order": {"agree": 2, "disagree": 0, "too_close_to_tell": 1}, "mean_difference": 0.0933, "mean_absolute_difference_as_percent_of_the_mean_size": 11.9, "mean_absolute_difference_in_changes_between_members_as_percent_of_their_mean_size": 16.7}, "RPBE-D3 against r²SCAN+rVV10": {"on_each_member's_sign": {"agree": 3, "disagree": 0}, "on_each_pair's_order": {"agree": 3, "disagree": 0}, "mean_difference": 0.123, "mean_absolute_difference_as_percent_of_the_mean_size": 15.7, "mean_absolute_difference_in_changes_between_members_as_percent_of_their_mean_size": 36.7}, "HSE06-D3 against r²SCAN+rVV10": {"on_each_member's_sign": {"agree": 3, "disagree": 0}, "on_each_pair's_order": {"agree": 3, "disagree": 0}, "mean_difference": -0.243, "mean_absolute_difference_as_percent_of_the_mean_size": 31.1, "mean_absolute_difference_in_changes_between_members_as_percent_of_their_mean_size": 15.0}, "ωB97M-V against r²SCAN+rVV10": {"on_each_member's_sign": {"agree": 3, "disagree": 0}, "on_each_pair's_order": {"agree": 3, "disagree": 0}, "mean_difference": -0.0467, "mean_absolute_difference_as_percent_of_the_mean_size": 6.0, "mean_absolute_difference_in_changes_between_members_as_percent_of_their_mean_size": 6.7}}}]}